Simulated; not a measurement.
{"property": "segregation of a dopant, solute or vacancy to a planar fault", "host": "Mo", "host_structure": "bcc", "fault": "top of the slip by 1/2[1 -1 1] on (1 1 0)", "guest": "Y on a site of Mo", "series": ["Guests on sites of Mo at the top of the slip by 1/2[1 -1 1] on (1 1 0) in bcc Mo"], "definition": "A segregation energy is that of the cell with the guest at a site, less that with it at the reference, 10.1 Å from the fault's middle. A negative one means that the fault binds the guest. The crystal has slipped by 0.50 of the vector, where its energy is highest, so a negative one lowers the barrier to slip.", "method": "r²SCAN, with plane waves and PAW, in a fixed periodic cell of 120 sites, in which the faults lie 22 Å apart and the guest 8.9 Å from its images. The learned potential PET-MAD, which knows no charge, relaxed 15 starts, with the guest or its neighbours pushed off each site. r²SCAN relaxed every atom, from each ideal site, keeping each start's symmetry, with each atomic plane's centre held sideways. The plane waves faded out smoothly about a cutoff of 450 eV, with Gaussian smearing of 0.2 eV, and energies are taken to zero width. It was relaxed on 4×3×1 k-points, and its energy is on 7×6×2 (generalised). The DFT code's search for lower electronic states ran on each final structure, on the coarser mesh, and included magnetic ones. PBEsol and RPBE repeated the main sites as single points on r²SCAN's structures, at 300 and 300 eV. The structures were scaled by 0.993 for PBEsol and 1.008 for RPBE, which brings the pure host to that functional's own volume. There is no spin–orbit coupling, and no vibration or temperature. Neighbours are listed out to 3.33 Å, or to 1.22 times the nearest one's distance if that is more.", "known_errors": "These segregation energies haven't been checked against measurements. Wider or longer cells, or denser k-meshes, moved the energies of ten substitutional solutes in nonmagnetic elemental metals by 0.005 eV (5%) on average, and at most by 0.02. Larger cells weren't tried in compounds. A search with three times the starts and no symmetry changed one of 13 cases drawn at random, none of them an interstitial, by over 0.01 eV. That was Ni in TiN, by 0.06, which can leave its site in several directions. A metal's expansion is an estimate, corrected by the finer mesh's stress and a guessed stiffness, and can differ by 0.05 Å from its relaxed structure's.", "segregation_energy_on_the_site_nearest_the_fault's_middle_eV": {"r2SCAN": -0.761, "PBEsol": -0.646, "RPBE": -0.662}, "agreement": "The methods agree on the sign. They span 0.115, or 17% of their mean size.", "sites": [{"height_ang": -1.21, "segregation_energy_eV": {"r2SCAN": -0.761, "PBEsol": -0.646, "RPBE": -0.662}, "r2SCAN": {"without_the_guest": {"neighbours_ang": "2 Mo at 2.723, 4 Mo at 2.729, 2 Mo at 2.787, 2 Mo at 3.145, 2 Mo at 3.151", "bader_charge_e": -0.01}, "neighbours_ang": "2 Mo at 2.825, 2 Mo at 2.832, 2 Mo at 2.898, 1 Mo at 2.910, 1 Mo at 2.916, 2 Mo at 3.218, 2 Mo at 3.261", "move_off_the_site_ang": 0.15, "bader_charge_e": 1.28, "segregation_on_the_coarser_mesh_eV": -0.779}}, {"height_ang": -3.44, "segregation_energy_eV": {"r2SCAN": 0.029, "PBEsol": 0.056, "RPBE": 0.049}, "r2SCAN": {"without_the_guest": {"neighbours_ang": "4 Mo at 2.723, 4 Mo at 2.729, 4 Mo at 3.146, 2 Mo at 3.151", "bader_charge_e": 0.0}, "neighbours_ang": "2 Mo at 2.804, 2 Mo at 2.811, 2 Mo at 2.830, 2 Mo at 2.835, 2 Mo at 3.181, 2 Mo at 3.191, 2 Mo at 3.201", "move_off_the_site_ang": 0.04, "bader_charge_e": 1.24, "segregation_on_the_coarser_mesh_eV": -0.001}}, {"height_ang": -5.66, "segregation_energy_eV": {"r2SCAN": -0.005}, "r2SCAN": {"without_the_guest": {"neighbours_ang": "2 Mo at 2.723, 6 Mo at 2.729, 2 Mo at 3.146, 4 Mo at 3.152", "bader_charge_e": 0.0}, "neighbours_ang": "4 Mo at 2.809, 2 Mo at 2.812, 2 Mo at 2.826, 2 Mo at 3.183, 4 Mo at 3.192", "move_off_the_site_ang": 0.01, "bader_charge_e": 1.24, "segregation_on_the_coarser_mesh_eV": -0.016}}, {"height_ang": -7.89, "segregation_energy_eV": {"r2SCAN": -0.006}, "r2SCAN": {"without_the_guest": {"neighbours_ang": "8 Mo at 2.729, 6 Mo at 3.151", "bader_charge_e": 0.0}, "neighbours_ang": "4 Mo at 2.809, 4 Mo at 2.817, 6 Mo at 3.190", "move_off_the_site_ang": 0.0, "bader_charge_e": 1.24, "segregation_on_the_coarser_mesh_eV": -0.012}}, {"height_ang": -10.11, "role": "the reference", "stands_at_eV": 0.0, "r2SCAN": {"without_the_guest": {"neighbours_ang": "8 Mo at 2.729, 6 Mo at 3.151", "bader_charge_e": 0.0}, "neighbours_ang": "4 Mo at 2.809, 4 Mo at 2.817, 6 Mo at 3.190", "move_off_the_site_ang": 0.0, "bader_charge_e": 1.24}}], "change_in_the_fault's_energy_for_each_percent_of_those_sites_mJ_per_m2": {"about": "It's an estimate for dilute guests spread at random, with no segregation. One part sums the energies on the 6 atomic planes of Mo nearest the fault, and is uncertain by about 0.8, from the reference alone. The other is from the fault's own stress, as each per cent changes the lattice by +0.162%, taken as alike along all axes.", "r2SCAN": -30.1, "its_parts": {"from_the_sites": -33.6, "from_the_lattice": 3.5}}, "relaxation_volume_at_the_reference_from_the_cell's_pressure_r2SCAN_ang3": 7.7, "clean_fault_r2SCAN": {"energy_mJ_per_m2": 1555, "expansion_along_the_normal_ang": 0.18, "volume_for_each_site_ang3": 15.77}, "perfect_crystal_r2SCAN": {"space_group": "Im-3m (229)", "unstrained_cell_to_which_the_indices_refer": {"a_ang": 3.151, "b_ang": 3.151, "c_ang": 3.151, "alpha": 90.0, "beta": 90.0, "gamma": 90.0}, "bulk_modulus_at_fixed_shape_and_sites_GPa": 272}, "structures_r2SCAN": {"about": "The atoms are those nearest the guest, in Å from it, with z along the fault's normal.", "cell_ang": [[7.277, -5.145, 0.0], [1.819, 10.291, 0.0], [0.455, -1.286, 22.457]], "at_a_height_of_-1.21_ang": ["Y 0.000 0.000 0.000", "Mo 1.418 0.023 2.440", "Mo -1.425 -0.006 2.440", "Mo 2.828 0.016 -0.108", "Mo -2.833 -0.004 -0.104", "Mo -0.921 -1.315 -2.412", "Mo 0.915 1.322 -2.411", "Mo 0.951 -2.744 -0.175", "Mo -0.957 2.749 -0.174", "Mo -1.843 -2.633 -0.158", "Mo 1.834 2.640 -0.158", "Mo 1.817 -1.279 -2.383", "Mo -1.823 1.289 -2.380", "Mo -0.478 -2.556 2.287", "Mo 0.469 2.565 2.286", "Mo 2.256 -2.533 2.267", "Mo -2.267 2.546 2.270", "Mo -3.641 2.579 -0.175", "Mo 3.630 1.297 -2.391", "Mo -3.636 -1.287 -2.391", "Mo 0.009 -3.867 -2.391", "Mo -0.016 3.875 -2.391", "Mo -0.003 0.005 -4.605", "Mo 3.187 2.570 2.272", "Mo -3.190 -2.565 2.275", "Mo 4.124 0.000 2.317", "Mo 0.462 -1.297 4.550", "Mo -0.469 1.305 4.550"], "at_the_reference": ["Y 0.000 0.000 0.000", "Mo 2.808 -0.006 0.001", "Mo 0.940 -2.647 0.001", "Mo -2.809 0.004 0.001", "Mo -0.942 2.647 0.002", "Mo 0.937 1.325 -2.302", "Mo 0.938 1.325 2.302", "Mo -0.939 -1.326 2.303", "Mo -0.938 -1.326 -2.302", "Mo -1.835 1.298 -2.261", "Mo 1.834 -1.298 2.262", "Mo -1.835 1.297 2.262", "Mo 1.835 -1.298 -2.262", "Mo 1.843 2.606 0.002", "Mo -1.842 -2.607 0.002", "Mo 3.638 -2.573 0.001", "Mo -0.003 3.868 -2.236", "Mo 3.647 1.287 -2.238", "Mo 3.647 1.286 2.240", "Mo -3.648 -1.287 -2.238", "Mo -3.648 -1.287 2.239", "Mo -0.005 3.869 2.238", "Mo 0.004 -3.869 -2.238", "Mo 0.004 -3.870 2.238", "Mo 0.000 0.000 -4.478", "Mo -0.001 0.000 4.481"]}, "run_times": ["r²SCAN relaxation of the perfect crystal, in the DFT code (1 atoms): 13 s on 8 vCPUs (AMD EPYC).", "r²SCAN single points of the perfect crystal, in the DFT code (10 atoms): 82 s on 8 vCPUs (AMD EPYC).", "r²SCAN relaxations and single points along a slip, in the DFT code (10 atoms): 1,217 s on 16 vCPUs (AMD EPYC).", "a search of a guest's sites and forms on the learned potential PET-MAD (120 atoms): 51 s on 16 vCPUs (AMD EPYC).", "r²SCAN runs of the wide cell without a guest, in the DFT code, 2 runs (120 atoms): 352 to 1,211 s each on 16 vCPUs (AMD EPYC).", "r²SCAN relaxation and single point of a guest at one site, in the DFT code, 5 runs (120 atoms): 2,127 to 3,172 s each on 16 vCPUs (AMD EPYC).", "PBEsol search for the perfect crystal's volume, in the DFT code (1 atoms): 5 s on 8 vCPUs (AMD EPYC).", "PBEsol single points on r²SCAN's structures, in the DFT code, 3 runs (120 atoms): 614 to 713 s each on 16 vCPUs (AMD EPYC).", "RPBE search for the perfect crystal's volume, in the DFT code (1 atoms): 6 s on 8 vCPUs (AMD EPYC).", "RPBE single points on r²SCAN's structures, in the DFT code, 3 runs (120 atoms): 624 to 654 s each on 16 vCPUs (AMD EPYC, Intel Xeon)."]}